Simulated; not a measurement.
{"material": "F-43m InAs(110) on Ia-3 Y₂O₃(110)", "family": "junctions of semiconductors and insulators", "design": {"substrate": "Y2O3", "film": "InAs", "fit": 1}, "method": "One abrupt interface between two stoichiometric slabs in vacuum, at 0 K, with the film strained to the substrate. Indices are on the axes of each space group's standard setting. Each crystal was relaxed beforehand in r²SCAN+rVV10 in VASP. The learned potential PET-MAD ranked its faces and endings, and with D3 chose the arrangement, and but for magnetic metals and some other magnets set the film's thinning and inner displacements and each slab's far face, which DFT holds as they are. r²SCAN+rVV10 in our DFT code (PAW, 480 eV, dipole correction) relaxed up to 6 Å on each side of the interface, and the same atoms of each slab alone, for up to three pairs of endings. The values are those of the pair with the highest work of separation less the cost of its two cuts, which is the potential's less what the bare slabs gain in DFT. Band edges are those of the unstrained bulk crystals in HSE06, plus any spin–orbit shift from r²SCAN in VASP, lined up by the atoms' potentials in each slab's middle, and followed to the interface along any field there.", "check_against_measurements": {"summary": "The valence offsets were compared with published measurements on 103 pairs, whatever face was measured, and the conduction offsets on 40, many of them derived from measured gaps. They were 0.91 and 0.93 eV off (root mean square). Half of the valence offsets were within 0.38 eV, but 19 missed by over 1 eV, and the worst by 3.9 eV. Sorted afterwards, those with a face that is said to be made neutral by a partly filled plane, or with a warning of a field, did no better than predicting no change, and those with a gap of over 6 eV were about 1.2 eV off. The work and the dipole are unchecked. About a fifth of the library was added after this comparison: most of its magnets, ordered alloys and semimetals, every crystal of over 24 atoms, and those with Pr, Nd or a noble gas.", "properties": {"valence offset": {"bar": "missed, with a mean error in a change of 0.92 eV, against a bar of 0.35 and 1.76 for predicting no change", "least_change_taken_as_resolved": "0.95 eV"}, "conduction offset": {"bar": "missed, with a mean error in a change of 0.70 eV, against a bar of 0.35 and 1.42 for predicting no change", "least_change_taken_as_resolved": "0.95 eV"}}}, "known_limit": "Our DFT code often warns that a k-mesh, which is shifted off Γ, lacks the crystal's symmetry. For 107 bulk crystals with that warning, the HSE06 gaps were within 0.1 eV of VASP's. Its effect on the slabs is untested.", "warnings": ["Only those faces of Y₂O₃ that have small cells were tried, so it may have one of lower energy.", "Nothing tests how far the two crystals would react in time, or whether this interface could be grown. Other faces, endings or oxygen contents can give very different values."], "caution": "Some of these results are doubtful; see the notes after them.", "substrate": {"formula": "Y2O3", "space_group": "Ia-3", "lattice_lengths_A": [10.585, 10.585, 10.585], "face": "(110)", "cells_in_the_ending": 1, "outer_planes_before_relaxing": "Y₃O₃, YO₃ at 0.4 Å, YO₃ at 1.9 Å, Y₃O₂ at 2.2 Å", "on_the_relaxed_bare_face": "each element's outermost atom lies at a depth of 0.0 Å for O and 0.1 Å for Y", "hse06_gap_eV": 5.68, "r2scan_rvv10_gap_without_spin_orbit_coupling_eV": 4.61, "spin_orbit_coupling_included": true, "bare_ionisation_energy_eV": 5.92, "bare_electron_affinity_eV": 0.25}, "film": {"formula": "InAs", "space_group": "F-43m", "lattice_lengths_A": [6.088, 6.088, 6.088], "face": "(110)", "cells_in_the_ending": 1, "outer_planes_before_relaxing": "InAs, InAs at 2.2 Å", "on_the_relaxed_bare_face": "each element's outermost atom lies at a depth of 0.0 Å for As and 0.7 Å for In", "note": "The lattice lengths are the unstrained crystal's, and the bare levels the strained film's.", "hse06_gap_eV": 0.29, "r2scan_rvv10_gap_without_spin_orbit_coupling_eV": 0.12, "spin_orbit_coupling_included": true, "bare_ionisation_energy_eV": 5.15, "bare_electron_affinity_eV": 4.86}, "fit": "6 cells of InAs(110) on 2 of Y₂O₃(110), with [1-1-1] along [001], in 158.5 Å² and 332 atoms; the film is strained by +0.4% and +0.4% in the plane and −0.2% along its normal", "values": {"valence_offset_eV": 2.46, "conduction_offset_eV": -2.93, "work_of_separation_J_per_m2": 0.64, "shortest_distance_across_A": 2.18, "interface_dipole_eV": 1.69, "alignment": "straddling (type I), with the lower conduction edge in InAs and the higher valence edge in InAs"}, "standard_errors": {}, "definitions": {"valence_offset_eV": "The film's valence edge less the substrate's.", "conduction_offset_eV": "The film's conduction edge less the substrate's.", "work_of_separation_J_per_m2": "The energy to part the interface into two relaxed slabs, with the film still strained.", "shortest_distance_across_A": "The shortest distance between an atom of the substrate and one of the film.", "interface_dipole_eV": "How far joining raises the film's levels against the substrate's, from where a common vacuum level puts them."}, "search": ["the learned potential PET-MAD, with D3's dispersion, relaxed 64 placings of 2 pairs of endings, and has a work of separation of 0.72 J/m² for this one", "Y₂O₃ ends, before relaxing and in one cell of its face, in Y₃O₃, YO₃ at 0.4 Å, YO₃ at 1.9 Å, Y₃O₂ at 2.2 Å", "InAs ends, before relaxing and in one cell of its face, in InAs, InAs at 2.2 Å"], "other_endings": ["in the same DFT with Y₂O₃ ending in YO₃, Y₃O₂ at 0.4 Å, O at 0.6 Å, Y₃O₃ at 2.1 Å, which ranks 0.12 J/m² behind: valence offset +2.92 eV, conduction offset −2.47 eV, dipole +1.98 eV and work of separation 0.52 J/m², with a bare ionisation energy of 6.10 eV for Y₂O₃ and As–O nearest across (its joined cell's furthest atom, of In, moved 0.60 Å)"], "bonding": "shortest distance across 2.18 Å (In–O, the film's atom first); contacts within 1.17 times their covalent radii and 0.7 Å of both atoms' shortest: In–O 3.2 per nm² at 2.18–2.34 Å, As–Y 5.0 per nm² at 2.90–3.40 Å, In–Y 1.3 per nm² at 3.43–3.72 Å", "structure": {"cell_A": [[6.111, 8.643, 0.0], [-12.223, 8.643, 0.0], [0.0, 0.0, 56.0]], "symbols": "O Y O O Y Y O O Y O Y O O O Y Y O O O Y O Y O O Y Y O O Y O Y O O O Y Y O O O Y O Y O O Y Y O O Y O Y O O O Y Y O O O Y O Y O O Y Y O O Y O Y O O O Y Y O O O Y O Y O O Y Y O O Y O Y O O O Y Y O O O Y O Y O O Y Y O O Y O Y O O O Y Y O O O Y O Y O O Y Y O O Y O Y O O O Y Y O O O Y O Y O O Y Y O O Y O Y O O O Y Y O O O Y O Y O O Y Y O O Y O Y O O O Y Y O O O Y O Y O O Y Y O O Y O Y O O O Y Y O O O Y In As In As In As In As In As In As In As In As In As In As In As In As In As In As In As In As In As In As In As In As In As In As In As In As In As In As In As In As In As In As In As In As In As In As In As In As In As In As In As In As In As In As In As In As In As In As In As In As In As In As In As In As In As In As In As In As In As In As In As In As In As In As In As In As In As In As", "substrate_atoms": 200, "positions_from_the_learned_potential_A": [[0.86, 4.26, 7.41], [-7.91, 8.86, 7.6], [-8.39, 10.98, 7.48], [-5.57, 14.57, 7.63], [1.54, 2.23, 7.78], [4.61, 6.53, 7.81], [2.45, 6.98, 7.67], [-3.71, 10.61, 7.98], [-1.24, 4.17, 7.96], [-9.96, 8.66, 8.02], [1.72, 5.35, 9.12], [5.25, 7.83, 9.36], [-6.97, 9.46, 9.42], [-8.18, 13.87, 9.4], [-7.81, 11.64, 9.51], [-1.72, 7.27, 9.43], [-5.62, 12.03, 9.65], [2.09, 3.11, 9.7], [-0.47, 5.4, 9.66], [-4.75, 9.9, 9.76], [-0.73, 8.54, 11.07], [4.38, 6.63, 11.19], [2.06, 6.44, 11.14], [-0.46, 2.31, 11.34], [-1.51, 4.33, 11.41], [-7.64, 8.64, 11.42], [-5.64, 14.98, 11.47], [-8.17, 10.86, 11.64], [-10.49, 10.67, 11.64], [-5.37, 8.72, 11.73], [-1.33, 7.42, 13.03], [-5.64, 11.88, 13.11], [-8.17, 14.23, 13.12], [-0.47, 5.26, 13.19], [1.73, 5.68, 13.27], [-4.38, 10.0, 13.27], [2.06, 3.47, 13.36], [0.86, 7.84, 13.43], [-11.36, 9.45, 13.44], [-7.84, 12.02, 13.52], [3.92, 8.64, 14.82], [-4.78, 13.1, 14.9], [-2.33, 6.71, 14.91], [-8.44, 10.48, 15.06], [-7.64, 15.12, 15.14], [1.53, 2.16, 15.14], [-0.73, 2.48, 15.23], [2.33, 6.25, 15.38], [1.73, 8.5, 15.39], [-6.97, 12.97, 15.46], [-4.38, 9.58, 16.77], [2.19, 3.52, 16.85], [-0.86, 5.12, 16.86], [-11.23, 9.5, 16.93], [-1.73, 7.28, 17.01], [-7.84, 11.6, 17.01], [0.47, 7.7, 17.1], [5.12, 7.38, 17.17], [-6.58, 9.72, 17.18], [1.33, 5.54, 17.26], [-6.84, 12.87, 18.57], [1.33, 2.3, 18.64], [-4.05, 10.76, 18.65], [2.58, 6.62, 18.8], [-7.64, 8.64, 18.89], [-1.53, 4.32, 18.89], [-8.69, 10.66, 18.97], [-2.06, 6.52, 19.12], [-7.44, 14.98, 19.13], [0.73, 4.41, 19.21], [-7.45, 11.77, 20.53], [0.45, 7.55, 20.59], [-11.21, 9.85, 20.6], [-6.57, 9.59, 20.62], [-4.41, 10.04, 20.8], [1.75, 5.67, 20.75], [5.15, 7.78, 20.82], [-5.24, 12.19, 21.01], [-8.31, 13.8, 20.86], [-1.74, 7.74, 20.96], [1.01, 4.25, 22.37], [-7.79, 8.74, 22.33], [-8.5, 10.94, 22.31], [-5.35, 14.79, 22.64], [-10.7, 10.73, 22.64], [4.57, 6.53, 22.67], [2.33, 6.8, 22.72], [-3.82, 10.59, 23.01], [-1.28, 4.27, 22.87], [-9.97, 8.59, 22.99], [1.83, 5.2, 24.19], [5.34, 8.03, 24.19], [-6.69, 9.61, 23.97], [-8.16, 13.46, 23.84], [-7.87, 11.46, 24.38], [-1.71, 7.3, 24.39], [-5.66, 11.94, 25.04], [-10.12, 11.34, 24.77], [-0.28, 5.73, 24.49], [-4.79, 9.81, 24.76], [-2.2, 12.9, 7.41], [1.26, 8.86, 7.6], [0.77, 10.98, 7.48], [-2.52, 5.92, 7.63], [-1.51, 10.87, 7.78], [-4.56, 6.53, 7.81], [-6.72, 6.98, 7.67], [-0.66, 1.96, 7.98], [-4.3, 12.81, 7.96], [-0.79, 8.66, 8.02], [-7.44, 5.35, 9.12], [-3.91, 7.83, 9.36], [2.2, 9.46, 9.42], [-5.13, 5.23, 9.4], [1.35, 11.64, 9.51], [-4.77, 15.91, 9.43], [-2.56, 3.38, 9.65], [-0.97, 11.75, 9.7], [-3.52, 14.04, 9.66], [-1.69, 1.26, 9.76], [-9.9, 8.54, 11.07], [-4.79, 6.63, 11.19], [-7.11, 6.44, 11.14], [-3.52, 10.95, 11.34], [-4.57, 12.97, 11.41], [1.52, 8.64, 11.42], [-2.58, 6.34, 11.47], [1.0, 10.86, 11.64], [-1.32, 10.67, 11.64], [3.8, 8.72, 11.73], [-4.38, 16.06, 13.03], [-2.58, 3.24, 13.11], [-5.12, 5.59, 13.12], [-3.53, 13.9, 13.19], [-7.44, 5.68, 13.27], [-1.33, 1.36, 13.27], [-0.99, 12.11, 13.36], [-8.31, 7.84, 13.43], [-2.19, 9.45, 13.44], [1.33, 12.02, 13.52], [-5.25, 8.64, 14.82], [-1.73, 4.46, 14.9], [-5.38, 15.36, 14.91], [0.73, 10.48, 15.06], [-4.58, 6.48, 15.14], [-1.53, 10.8, 15.14], [-3.78, 11.13, 15.23], [-6.84, 6.25, 15.38], [-7.44, 8.5, 15.39], [-3.92, 4.33, 15.46], [-1.33, 0.94, 16.77], [-0.86, 12.16, 16.85], [-3.92, 13.77, 16.86], [-2.06, 9.5, 16.93], [-4.78, 15.92, 17.01], [1.33, 11.6, 17.01], [-8.69, 7.7, 17.1], [-4.05, 7.38, 17.17], [2.58, 9.72, 17.18], [-7.84, 5.54, 17.26], [-3.78, 4.23, 18.57], [-1.73, 10.94, 18.64], [-0.99, 2.12, 18.65], [-6.58, 6.62, 18.8], [1.53, 8.64, 18.89], [-4.58, 12.96, 18.89], [0.47, 10.66, 18.97], [-5.12, 15.17, 19.12], [-4.38, 6.34, 19.13], [-2.33, 13.05, 19.21], [-4.36, 3.1, 20.52], [-8.69, 7.53, 20.57], [-2.1, 9.93, 20.63], [2.59, 9.58, 20.67], [-1.32, 1.36, 20.73], [-7.45, 5.65, 20.75], [-4.07, 7.79, 20.87], [-2.16, 3.56, 20.89], [-5.24, 5.11, 20.94], [-4.78, 16.31, 20.98], [-2.3, 13.0, 22.35], [1.32, 8.77, 22.39], [0.67, 11.02, 22.32], [-2.34, 6.24, 22.56], [-1.55, 10.84, 22.69], [-4.59, 6.45, 22.66], [-6.81, 6.75, 22.68], [-0.7, 1.99, 22.79], [-4.42, 12.83, 23.08], [-0.89, 8.67, 23.0], [-1.31, 13.89, 24.21], [-3.98, 7.73, 24.42], [2.25, 9.5, 24.19], [-5.14, 5.24, 24.63], [1.3, 11.6, 24.41], [-4.83, 15.97, 24.41], [-2.72, 3.39, 24.12], [-0.94, 11.8, 24.53], [-3.42, 14.16, 24.77], [-1.84, 1.32, 24.48], [-0.48, 8.66, 47.86], [1.13, 10.59, 48.59], [0.69, 11.84, 46.29], [-1.86, 12.56, 46.17], [-0.35, 8.27, 44.02], [1.18, 10.43, 44.08], [0.67, 11.85, 41.91], [-1.87, 12.56, 41.91], [-4.42, 6.81, 39.76], [1.19, 10.4, 39.76], [0.67, 11.85, 37.62], [-3.91, 5.36, 37.62], [-0.34, 8.25, 35.47], [1.19, 10.4, 35.47], [0.67, 11.85, 33.32], [-1.87, 12.56, 33.32], [-0.36, 8.24, 31.22], [1.09, 10.47, 31.15], [0.63, 12.02, 29.03], [-1.95, 12.61, 28.88], [-0.29, 8.58, 27.56], [1.38, 10.45, 27.09], [-6.59, 12.98, 47.86], [-4.98, 14.92, 48.59], [-5.42, 16.17, 46.29], [4.25, 8.23, 46.17], [-6.46, 12.59, 44.02], [-4.93, 14.75, 44.08], [-5.44, 16.17, 41.91], [4.24, 8.24, 41.91], [1.69, 2.49, 39.76], [-4.93, 14.72, 39.76], [-5.44, 16.17, 37.62], [-10.02, 9.68, 37.62], [-6.46, 12.57, 35.47], [-4.93, 14.72, 35.47], [-5.44, 16.17, 33.32], [4.24, 8.24, 33.32], [-6.4, 12.47, 31.1], [-4.87, 14.63, 31.29], [-5.4, 16.33, 29.41], [4.25, 8.1, 29.5], [-6.27, 12.81, 26.94], [-5.25, 15.17, 27.16], [3.59, 10.1, 47.86], [-0.91, 3.39, 48.59], [-1.35, 4.64, 46.29], [-3.89, 5.35, 46.17], [3.73, 9.71, 44.02], [-0.86, 3.23, 44.08], [-1.36, 4.65, 41.91], [-3.91, 5.36, 41.91], [-0.34, 8.25, 39.76], [-0.85, 3.2, 39.76], [-1.36, 4.65, 37.62], [0.17, 6.8, 37.62], [3.73, 9.69, 35.47], [-0.85, 3.2, 35.47], [-1.36, 4.65, 33.32], [-3.91, 5.36, 33.32], [3.63, 9.83, 31.37], [-0.87, 3.26, 31.12], [-1.48, 4.64, 28.9], [-3.98, 5.49, 28.74], [3.82, 9.94, 27.85], [-0.89, 3.19, 26.73], [-2.52, 14.42, 47.86], [-7.02, 7.71, 48.59], [-7.46, 8.96, 46.29], [-10.01, 9.67, 46.17], [-2.38, 14.03, 44.02], [-6.97, 7.55, 44.08], [-7.47, 8.97, 41.91], [-10.02, 9.68, 41.91], [-6.46, 12.57, 39.76], [-6.96, 7.52, 39.76], [-7.47, 8.97, 37.62], [-5.94, 11.12, 37.62], [-2.38, 14.01, 35.47], [-6.96, 7.52, 35.47], [-7.47, 8.97, 33.32], [-10.02, 9.68, 33.32], [-2.32, 13.99, 31.14], [-6.95, 7.53, 31.12], [-7.42, 8.85, 28.87], [-9.94, 9.73, 28.96], [-2.83, 14.39, 27.06], [-7.2, 7.68, 26.47], [1.56, 2.9, 47.86], [3.17, 4.83, 48.59], [2.72, 6.08, 46.29], [0.18, 6.79, 46.17], [1.69, 2.51, 44.02], [3.22, 4.67, 44.08], [2.71, 6.09, 41.91], [0.17, 6.8, 41.91], [3.73, 9.69, 39.76], [3.22, 4.64, 39.76], [2.71, 6.09, 37.62], [4.24, 8.24, 37.62], [1.69, 2.49, 35.47], [3.22, 4.64, 35.47], [2.71, 6.09, 33.32], [0.17, 6.8, 33.32], [1.7, 2.46, 31.15], [-8.94, 13.19, 31.27], [2.8, 5.92, 29.13], [0.24, 6.65, 29.16], [1.69, 2.75, 26.93], [3.3, 4.84, 26.86], [-4.55, 7.22, 47.86], [-2.95, 9.15, 48.59], [-3.39, 10.4, 46.29], [-5.93, 11.12, 46.17], [-4.42, 6.83, 44.02], [-2.89, 8.99, 44.08], [-3.4, 10.41, 41.91], [-5.94, 11.12, 41.91], [-2.38, 14.01, 39.76], [-2.89, 8.96, 39.76], [-3.4, 10.41, 37.62], [-1.87, 12.56, 37.62], [-4.42, 6.81, 35.47], [-2.89, 8.96, 35.47], [-3.4, 10.41, 33.32], [-5.94, 11.12, 33.32], [-4.41, 6.79, 31.08], [-2.89, 8.96, 31.17], [-3.32, 10.35, 28.97], [-5.87, 11.04, 28.88], [-4.74, 6.61, 26.27], [-2.76, 8.85, 26.85]], "relaxed_positions_A": [[0.86, 4.26, 7.41], [-7.91, 8.86, 7.6], [-8.39, 10.98, 7.48], [-5.57, 14.57, 7.63], [1.54, 2.23, 7.78], [4.61, 6.53, 7.81], [2.45, 6.98, 7.67], [-3.71, 10.61, 7.98], [-1.24, 4.17, 7.96], [-9.96, 8.66, 8.02], [1.72, 5.35, 9.12], [5.25, 7.83, 9.36], [-6.97, 9.46, 9.42], [-8.18, 13.87, 9.4], [-7.81, 11.64, 9.51], [-1.72, 7.27, 9.43], [-5.62, 12.03, 9.65], [2.09, 3.11, 9.7], [-0.47, 5.4, 9.66], [-4.75, 9.9, 9.76], [-0.73, 8.54, 11.07], [4.38, 6.63, 11.19], [2.06, 6.44, 11.14], [-0.46, 2.31, 11.34], [-1.51, 4.33, 11.41], [-7.64, 8.64, 11.42], [-5.64, 14.98, 11.47], [-8.17, 10.86, 11.64], [-10.49, 10.67, 11.64], [-5.37, 8.72, 11.73], [-1.33, 7.42, 13.03], [-5.64, 11.88, 13.11], [-8.17, 14.23, 13.12], [-0.47, 5.26, 13.19], [1.73, 5.68, 13.27], [-4.38, 10.0, 13.27], [2.06, 3.47, 13.36], [0.86, 7.84, 13.43], [-11.36, 9.45, 13.44], [-7.84, 12.02, 13.52], [3.92, 8.64, 14.82], [-4.78, 13.1, 14.9], [-2.33, 6.71, 14.91], [-8.44, 10.48, 15.06], [-7.64, 15.12, 15.14], [1.53, 2.16, 15.14], [-0.73, 2.48, 15.23], [2.33, 6.25, 15.38], [1.73, 8.5, 15.39], [-6.97, 12.97, 15.46], [-4.38, 9.58, 16.77], [2.19, 3.52, 16.85], [-0.86, 5.12, 16.86], [-11.23, 9.5, 16.93], [-1.73, 7.28, 17.01], [-7.84, 11.6, 17.01], [0.47, 7.7, 17.1], [5.12, 7.38, 17.17], [-6.58, 9.72, 17.18], [1.33, 5.54, 17.26], [-6.84, 12.87, 18.57], [1.33, 2.3, 18.64], [-4.05, 10.76, 18.65], [2.58, 6.62, 18.8], [-7.64, 8.64, 18.89], [-1.53, 4.32, 18.89], [-8.69, 10.66, 18.97], [-2.06, 6.52, 19.12], [-7.44, 14.98, 19.13], [0.73, 4.41, 19.21], [-7.45, 11.77, 20.52], [0.45, 7.55, 20.59], [-11.21, 9.86, 20.6], [-6.57, 9.59, 20.62], [-4.41, 10.04, 20.8], [1.75, 5.67, 20.75], [5.15, 7.79, 20.81], [-5.24, 12.19, 21.01], [-8.3, 13.8, 20.86], [-1.74, 7.74, 20.96], [1.01, 4.26, 22.37], [-7.79, 8.74, 22.33], [-8.5, 10.95, 22.31], [-5.35, 14.8, 22.64], [-10.7, 10.73, 22.64], [4.57, 6.53, 22.66], [2.33, 6.81, 22.71], [-3.82, 10.6, 23.0], [-1.28, 4.27, 22.86], [-9.97, 8.6, 22.98], [1.83, 5.22, 24.19], [5.34, 8.03, 24.18], [-6.69, 9.61, 23.97], [-8.17, 13.49, 23.86], [-7.87, 11.47, 24.36], [-1.72, 7.31, 24.37], [-5.67, 11.95, 25.05], [-10.11, 11.35, 24.77], [-0.29, 5.74, 24.47], [-4.78, 9.82, 24.74], [-2.2, 12.9, 7.41], [1.26, 8.86, 7.6], [0.77, 10.98, 7.48], [-2.52, 5.92, 7.63], [-1.51, 10.87, 7.78], [-4.56, 6.53, 7.81], [-6.72, 6.98, 7.67], [-0.66, 1.96, 7.98], [-4.3, 12.81, 7.96], [-0.79, 8.66, 8.02], [-7.44, 5.35, 9.12], [-3.91, 7.83, 9.36], [2.2, 9.46, 9.42], [-5.13, 5.23, 9.4], [1.35, 11.64, 9.51], [-4.77, 15.91, 9.43], [-2.56, 3.38, 9.65], [-0.97, 11.75, 9.7], [-3.52, 14.04, 9.66], [-1.69, 1.26, 9.76], [-9.9, 8.54, 11.07], [-4.79, 6.63, 11.19], [-7.11, 6.44, 11.14], [-3.52, 10.95, 11.34], [-4.57, 12.97, 11.41], [1.52, 8.64, 11.42], [-2.58, 6.34, 11.47], [1.0, 10.86, 11.64], [-1.32, 10.67, 11.64], [3.8, 8.72, 11.73], [-4.38, 16.06, 13.03], [-2.58, 3.24, 13.11], [-5.12, 5.59, 13.12], [-3.53, 13.9, 13.19], [-7.44, 5.68, 13.27], [-1.33, 1.36, 13.27], [-0.99, 12.11, 13.36], [-8.31, 7.84, 13.43], [-2.19, 9.45, 13.44], [1.33, 12.02, 13.52], [-5.25, 8.64, 14.82], [-1.73, 4.46, 14.9], [-5.38, 15.36, 14.91], [0.73, 10.48, 15.06], [-4.58, 6.48, 15.14], [-1.53, 10.8, 15.14], [-3.78, 11.13, 15.23], [-6.84, 6.25, 15.38], [-7.44, 8.5, 15.39], [-3.92, 4.33, 15.46], [-1.33, 0.94, 16.77], [-0.86, 12.16, 16.85], [-3.92, 13.77, 16.86], [-2.06, 9.5, 16.93], [-4.78, 15.92, 17.01], [1.33, 11.6, 17.01], [-8.69, 7.7, 17.1], [-4.05, 7.38, 17.17], [2.58, 9.72, 17.18], [-7.84, 5.54, 17.26], [-3.78, 4.23, 18.57], [-1.73, 10.94, 18.64], [-0.99, 2.12, 18.65], [-6.58, 6.62, 18.8], [1.53, 8.64, 18.89], [-4.58, 12.96, 18.89], [0.47, 10.66, 18.97], [-5.12, 15.17, 19.12], [-4.38, 6.34, 19.13], [-2.33, 13.05, 19.21], [-4.35, 3.1, 20.52], [-8.69, 7.53, 20.56], [-2.1, 9.93, 20.62], [2.6, 9.58, 20.67], [-1.32, 1.36, 20.73], [-7.45, 5.66, 20.74], [-4.07, 7.8, 20.87], [-2.15, 3.56, 20.89], [-5.24, 5.11, 20.93], [-4.78, 16.32, 20.98], [-2.3, 13.01, 22.35], [1.31, 8.78, 22.38], [0.66, 11.02, 22.31], [-2.34, 6.24, 22.54], [-1.54, 10.85, 22.67], [-4.59, 6.46, 22.65], [-6.81, 6.76, 22.67], [-0.7, 2.0, 22.79], [-4.41, 12.83, 23.08], [-0.9, 8.68, 22.98], [-1.3, 13.89, 24.21], [-3.98, 7.75, 24.38], [2.25, 9.51, 24.16], [-5.13, 5.25, 24.62], [1.3, 11.61, 24.39], [-4.84, 15.98, 24.4], [-2.71, 3.39, 24.14], [-0.94, 11.8, 24.52], [-3.41, 14.16, 24.78], [-1.84, 1.32, 24.49], [-0.47, 8.64, 47.9], [1.14, 10.57, 48.63], [0.7, 11.82, 46.33], [-1.85, 12.53, 46.21], [-0.34, 8.24, 44.06], [1.19, 10.41, 44.12], [0.68, 11.82, 41.95], [-1.86, 12.53, 41.95], [-4.41, 6.78, 39.8], [1.2, 10.37, 39.8], [0.68, 11.82, 37.66], [-3.9, 5.33, 37.66], [-0.33, 8.22, 35.51], [1.2, 10.37, 35.51], [0.68, 11.82, 33.36], [-1.86, 12.53, 33.36], [-0.35, 8.22, 31.25], [1.09, 10.45, 31.19], [0.63, 11.99, 29.06], [-1.95, 12.59, 28.88], [-0.32, 8.57, 27.59], [1.36, 10.42, 27.09], [-6.58, 12.96, 47.9], [-4.97, 14.89, 48.63], [-5.41, 16.14, 46.33], [4.26, 8.21, 46.21], [-6.45, 12.56, 44.06], [-4.92, 14.73, 44.12], [-5.43, 16.14, 41.95], [4.25, 8.21, 41.95], [1.7, 2.46, 39.8], [-4.91, 14.7, 39.8], [-5.43, 16.14, 37.66], [-10.01, 9.65, 37.66], [-6.45, 12.54, 35.51], [-4.91, 14.7, 35.51], [-5.43, 16.14, 33.36], [4.25, 8.21, 33.36], [-6.39, 12.45, 31.13], [-4.86, 14.61, 31.32], [-5.38, 16.31, 29.43], [4.26, 8.08, 29.53], [-6.29, 12.81, 26.95], [-5.29, 15.17, 27.15], [3.6, 10.08, 47.9], [-0.9, 3.36, 48.63], [-1.34, 4.61, 46.33], [-3.88, 5.33, 46.21], [3.74, 9.68, 44.06], [-0.85, 3.2, 44.12], [-1.35, 4.62, 41.95], [-3.9, 5.33, 41.95], [-0.33, 8.22, 39.8], [-0.84, 3.17, 39.8], [-1.35, 4.62, 37.66], [0.18, 6.77, 37.66], [3.74, 9.66, 35.51], [-0.84, 3.17, 35.51], [-1.35, 4.62, 33.36], [-3.9, 5.33, 33.36], [3.63, 9.81, 31.4], [-0.86, 3.23, 31.17], [-1.49, 4.6, 28.95], [-3.98, 5.48, 28.76], [3.79, 9.92, 27.88], [-0.9, 3.16, 26.78], [-2.51, 14.4, 47.9], [-7.01, 7.68, 48.63], [-7.45, 8.94, 46.33], [-9.99, 9.65, 46.21], [-2.37, 14.0, 44.06], [-6.96, 7.52, 44.12], [-7.46, 8.94, 41.95], [-10.01, 9.65, 41.95], [-6.45, 12.54, 39.8], [-6.95, 7.49, 39.8], [-7.46, 8.94, 37.66], [-5.93, 11.09, 37.66], [-2.37, 13.98, 35.51], [-6.95, 7.49, 35.51], [-7.46, 8.94, 33.36], [-10.01, 9.65, 33.36], [-2.31, 13.94, 31.16], [-6.94, 7.5, 31.17], [-7.41, 8.82, 28.91], [-9.92, 9.72, 28.97], [-2.86, 14.39, 27.05], [-7.19, 7.66, 26.52], [1.57, 2.87, 47.9], [3.18, 4.8, 48.63], [2.73, 6.05, 46.33], [0.19, 6.77, 46.21], [1.7, 2.48, 44.06], [3.23, 4.64, 44.12], [2.72, 6.06, 41.95], [0.18, 6.77, 41.95], [3.74, 9.66, 39.8], [3.23, 4.61, 39.8], [2.72, 6.06, 37.66], [4.25, 8.21, 37.66], [1.7, 2.46, 35.51], [3.23, 4.61, 35.51], [2.72, 6.06, 33.36], [0.18, 6.77, 33.36], [1.71, 2.43, 31.17], [-8.93, 13.17, 31.31], [2.79, 5.91, 29.17], [0.23, 6.62, 29.18], [1.7, 2.78, 26.94], [3.3, 4.86, 26.88], [-4.54, 7.19, 47.9], [-2.94, 9.13, 48.63], [-3.38, 10.38, 46.33], [-5.92, 11.09, 46.21], [-4.41, 6.8, 44.06], [-2.88, 8.96, 44.12], [-3.39, 10.38, 41.95], [-5.93, 11.09, 41.95], [-2.37, 13.98, 39.8], [-2.88, 8.93, 39.8], [-3.39, 10.38, 37.66], [-1.86, 12.53, 37.66], [-4.41, 6.78, 35.51], [-2.88, 8.93, 35.51], [-3.39, 10.38, 33.36], [-5.93, 11.09, 33.36], [-4.4, 6.75, 31.11], [-2.89, 8.93, 31.21], [-3.33, 10.33, 29.01], [-5.89, 11.03, 28.91], [-4.73, 6.64, 26.26], [-2.79, 8.83, 26.88]], "largest_force_eV_per_A": 0.031}, "notes_on_the_results": {"warnings": ["r²SCAN all but closes InAs's gap, so its edges are less sure."]}, "run_times": ["structure search with the learned potential PET-MAD and D3 (332 atoms): 1,360 s on 16 vCPUs (AMD EPYC).", "r²SCAN+rVV10 potentials and edges of a bulk crystal in our DFT code, 2 runs (2 to 40 atoms): 4 to 9 s each on 16 vCPUs (AMD EPYC).", "HSE06 band edges of a bulk crystal in our DFT code (40 atoms): 12 s on 60 vCPUs (AMD EPYC).", "HSE06 band edges of a bulk crystal in our DFT code (2 atoms): 6 s on 16 vCPUs (AMD EPYC).", "r²SCAN+rVV10 relaxation of a slab in our DFT code, 2 runs (332 atoms): 826 to 3,041 s each on 60 vCPUs (AMD EPYC, Intel Xeon).", "r²SCAN+rVV10 single point of a slab in our DFT code, 2 runs (332 atoms): 313 to 577 s each on 60 vCPUs (AMD EPYC, Intel Xeon).", "r²SCAN+rVV10 relaxation of a slab in our DFT code, 3 runs (132 to 200 atoms): 140 to 248 s each on 16 vCPUs (AMD EPYC, Intel Xeon).", "r²SCAN+rVV10 single point of a slab in our DFT code, 3 runs (132 to 200 atoms): 84 to 248 s each on 16 vCPUs (AMD EPYC, Intel Xeon)."]}